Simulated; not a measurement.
{"formula": "ScPd3Ga2", "space_group": "P6_3/mmc", "property": "plasma frequency and Fermi velocity", "method": {"name": "r²SCAN", "program": "The DFT code and BoltzTraP2 26.3.1", "known_error": "In our tests on 28 metals, its plasma frequencies missed the measured ones by 13% in the median and were mostly too high, most of all in the magnets Fe and FeSn, at 1.7 and 2.6 times the measured."}, "notes": ["BoltzTraP2 interpolated the bands from 3972 irreducible k-points. The sums over the Fermi surface are at 300 K, without spin–orbit coupling. The plasma frequency is Drude's, unscreened. All electrons are taken to have one mean free path λ, which isn't calculated. Correlations that make electrons heavier are left out."], "caution": "The crystal's structure or ground state is in some doubt; see the notes after the results.", "structure": {"cell": {"a": 4.318, "c": 11.821}, "sites": [["Sc", "2b", 0, 0, 0.25], ["Pd", "2a", 0, 0, 0], ["Pd", "4f", "1/3", "2/3", 0.1293], ["Ga", "4f", "1/3", "2/3", 0.5909]], "relaxed_in": "r²SCAN", "starting_structure": "a guess, made by putting other elements into another crystal's structure, and relaxing or resizing it with learned potentials"}, "values": {"plasma_frequency_eV": 4.86, "rms_fermi_velocity_1e5_m_per_s": 5.84, "resistivity_times_mean_free_path_1e-16_ohm_m2": 13.1, "lowest_plasma_frequency_eV": 3.52, "highest_plasma_frequency_eV": 5.4, "resistivity_times_mean_free_path_along_best_axis_1e-16_ohm_m2": 11.0, "resistivity_times_mean_free_path_along_worst_axis_1e-16_ohm_m2": 20.9}, "ground_state": {"method": "r²SCAN", "program": "dft", "energy_above_hull_meV_per_atom": 0, "magnetic_order": "none"}, "notes_on_the_results": {"notes": ["The plasma frequency is 5.40 eV in the ab plane and 3.52 along c, with a root mean square of 4.86. On their own k-mesh, these sums have 0.42 states per eV and atom at the Fermi level.", "The resistivity times λ is 11.0 × 10⁻¹⁶ Ω m² in the ab plane and 20.9 along c, with a harmonic mean of 13.1.", "The remaining notes are on the crystal's structure and ground state.", "Learned potentials relaxed some other structures of this formula and put them higher, and DFT didn't calculate them, so one may still be lower."]}, "run_times": {"this_property": ["r²SCAN single point with band energies (12 atoms, 324 k-points, bands at 48 k-points): 36 s on 4 vCPUs (Intel Xeon).", "r²SCAN single point with band energies, 14 runs (12 atoms, 324 k-points): from 10 s (bands at 108 k-points) to 58 s (bands at 993 k-points) on 16 vCPUs, summing to 6.0 min.", "BoltzTraP2, band interpolation and Boltzmann transport, 5 runs (12 atoms, 10 bands): from 11 s (108 irreducible k-points) to 36 s (1,521 irreducible k-points) on 4 vCPUs (AMD EPYC), summing to 83 s.", "BoltzTraP2, band interpolation and Boltzmann transport (12 atoms, 10 bands, 3,972 irreducible k-points): 2.2 min on 32 vCPUs (AMD EPYC).", "Together these used 2.9 vCPU-hours."]}}